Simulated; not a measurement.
{"film": "amorphous In–Ga–Zn oxide (In:Ga:Zn = 1:3:6)", "defect": "an oxygen vacancy", "series": "Oxygen vacancies in amorphous In–Ga–Zn oxide (In:Ga:Zn = 1:3:6), from site to site", "method": "Plane-wave PAW DFT in our DFT code, at the one k-point (¼, ¼, ¼) and at the film's own fixed lattice. r²SCAN found the structures, with the middle of a smooth cutoff at 330 eV in the searches and then at 540 eV. HSE06, DD-PBE0 and HISS are single points at those structures, at 510 eV. DD-PBE0 has 1/ε∞ = 0.288 of exact exchange, by the film's calculated ε∞, and HISS is a double range-separated hybrid. An even number of electrons was relaxed without spin, and then tested for a lower magnetic state in r²SCAN, but in the hybrids only at saddles with a narrow gap. \"HSE06, relaxed\" is no single point, but has each structure converged again in HSE06. At each charge DFT relaxed starting structures about the site, and for a full shell that stayed there a learned potential proposed more. The lowest form at the site was taken, which needn't be the lowest in the cell. Where hops were searched, it then settled, step by step, into any lower minimum that it reaches with its electrons kept, either over less than 0.2 eV or, if that minimum is no hop away, by a way no higher than its lowest hop. Values are for the settled form unless they say otherwise. A vacancy lies at that O site of the perfect film which is left over when all O are matched to those by the least movement, so it can move while trapped electrons stay on some of the same metals. An ionised one often settles at another site, and its main level then includes that move. Annealing, which wasn't done, would let an ionised one find lower sites and the glass close up further about it, and so raise its levels. A hop moves an O or H by over 1.5 Å to another site, or changes what an H is bonded to. It keeps any trapped electrons at every minimum and saddle on its way, and in r²SCAN has a barrier back of at least 0.15 eV. Its barrier is r²SCAN's highest saddle over the start, with no zero-point energy or correction for images. Where it has several, those within 0.1 eV of that one were tested too, and some lower ones, as where its prefactor is large. Its rate adds the waiting time over any of them that lengthens the wait by a quarter or more in some method. An untested one may still be the slowest. A rate is along that one way, and counts no time in any minimum but the start. A hop's end may fall further. A single hop may be undone, so these aren't the activation energies of diffusion. Climbing-image nudged elastic bands (NEBs) ran towards the likeliest neighbouring minima. A saddle was sought at each hump, and any that converged was relaxed down both sides, until saddles, or NEBs with no hump, joined the two ends, or a few rounds had run. The lowest hops found are given, with each sort of end in turn. Rates are from harmonic transition-state theory with quantum modes and no thermal expansion, times Skodje and Truhlar's tunnelling factor for a parabolic barrier. A prefactor is one saddle's rate divided by exp(−barrier/kT), so it includes the zero-point energy, which the barrier leaves out. Every method's rate has r²SCAN's prefactor, in which any other mode within 15 cm⁻¹ of zero counts as 15. The modes are the whole cell's, at the lower cutoff. Structures and charges are r²SCAN's. In, Ga and Zn count as bonded to O within 2.65, 2.35 and 2.5 Å, and to H within 2.45, 2.2 and 2.25. A bond to O is broken or made if it passes that by 0.15 Å on both sides. Coordinates are in Å from the O, the vacant site, the H or the middle of two H.", "film's_making": "The film is modelled by 8 cubic, periodic and stoichiometric cells of 154 atoms, with no surface and no hydrogen of their own. A learned potential cooled each from a melt, at 10 K/ps from 1,900 to 700 K, at no pressure. r²SCAN relaxed the cells to zero pressure, though a cube keeps a shear stress of about 1 GPa, and aged them: it put a vacancy (neutral, and +2) or a proton at each O, or a hydride beside each metal atom, relaxed, undid that and relaxed again, and kept any form that was over 0.04 eV lower with no O–O or metal–metal bond. A wider search can still find lower ones. A sputtered or ALD film isn't made so, and its structure may differ.", "known_errors": "At 34 sites r²SCAN's search was repeated with twice the effort and another seed. Of their 50 lowest barriers, 37 stayed within 0.05 eV. The rest moved by a median of 24%, and three several-fold, mostly as the defect began in another form. At the full cutoff and with opposite finite differences, 12 hops' r²SCAN prefactors moved by 0.08 of a decade (root mean square; 20%), but the harmonic approximation itself wasn't tested. Converged again in cells eight times as large, in r²SCAN at the lower cutoff, 61 barriers moved by 0.10 eV (root mean square; 12% of their mean), and most where the defect rearranges the film widely. Nine more had saddles whose filled level lay over r²SCAN's conduction edge or within 0.3 eV of it, and at least four of those ionised. Even with their electrons kept at the defect, the nine fell by 25% on average (17% in HSE06 at those structures), and two by over 75%. At the same structures, 31 r²SCAN barriers differed in VASP by 0.05 eV (root mean square; 6%). Against the RPA at the same structures, 36 barriers of defects with H were on average 12% lower in r²SCAN, and 7 to 8% in HSE06 and DD-PBE0, while HISS's scattered by 12%. For 24 of bare vacancies, the root mean square difference was 5% in HSE06 and DD-PBE0, 10% in r²SCAN and 14% in HISS. ", "lab_check": "We found no measured barrier or rate that is known to be this defect's, so these values are unchecked. Models of films' anneals and transistors' drift that were built on like calculations have missed their tests against measurements.", "cell": {"atoms": "In7 Ga21 Zn42 O84", "side_Å": 12.43, "film's_density_g/cm³": 5.44}, "site": "cell 6, site 96 (In3Zn), an O that was chosen at random, apart from its cell's others", "charges": [{"charge": "+2", "start": {"vacant_O_site_in_the_perfect_film": {"its_metals_(and_how_many_O_each_has)": "In at 2.12 Å (5 O), Zn at 2.15 Å (5 O), In at 2.29 Å (6 O), In at 2.41 Å (6 O)", "Bader_charge_e": -1.3, "electron's_potential_energy_over_the_mean_at_O_eV": 0.44}}, "search": "10 relaxations at neighbouring places, 27 NEBs and 23 saddles", "hops": [{"hop": "the vacancy moves", "saddles_on_the_way": 1, "film's_change": {"furthest_move": "O by 1.56 Å", "move_over_0.5_Å": "4 O, 3 Zn and 1 In", "bonds_broken": "5 Zn–O", "bonds_made": "2 In–O, 1 Ga–O and 5 Zn–O"}, "saddle": {"its_unstable_mode_moves_most": "O", "moving_O's_metals": "In at 2.12 Å (5 O), In at 2.19 Å (5 O), In at 2.61 Å (5 O)", "atoms_within_3.5_Å_of_the_moving_O_xyz": "O 0.00 0.00 0.00; In 2.03 0.45 -0.39; In -0.63 -0.32 -2.07; In 0.83 -1.77 1.73; Zn -1.04 2.22 0.90; O -1.86 0.81 1.84; Zn -2.41 -0.99 1.01; O 1.38 0.29 -2.43; O 2.63 -1.09 0.98; O -1.03 -2.58 1.40; O -2.74 0.04 -1.97; O -0.87 -2.40 -2.21; O 2.66 1.77 1.20", "imaginary_wavenumber_cm⁻¹": 131}, "end": {"metals_about_the_emptied_site": "In2Zn2"}, "end_over_the_start_eV": {"r²SCAN": -0.12, "HSE06": -0.09, "DD-PBE0": -0.09, "HISS": 0.04, "HSE06, relaxed": -0.1}, "barrier_eV": {"r²SCAN": 0.48, "HSE06": 0.54, "DD-PBE0": 0.56, "HISS": 0.65, "HSE06, relaxed": 0.54}, "barrier's_range_across_methods": {"eV": 0.17, "percent_of_their_mean": 31}, "zero-point_change_eV": -0.04, "rates": {"100 °C": {"prefactor_THz": 11.0, "log10_of_the_rate_per_second": {"r²SCAN": 6.6, "HSE06": 5.8, "DD-PBE0": 5.5, "HISS": 4.3, "HSE06, relaxed": 5.8}, "range_in_decades": 2.3}, "250 °C": {"prefactor_THz": 9.5, "log10_of_the_rate_per_second": {"r²SCAN": 8.4, "HSE06": 7.8, "DD-PBE0": 7.6, "HISS": 6.7, "HSE06, relaxed": 7.8}, "range_in_decades": 1.6}, "400 °C": {"prefactor_THz": 8.9, "log10_of_the_rate_per_second": {"r²SCAN": 9.4, "HSE06": 8.9, "DD-PBE0": 8.8, "HISS": 8.1, "HSE06, relaxed": 8.9}, "range_in_decades": 1.3}}}, {"hop": "the vacancy moves", "saddles_on_the_way": 3, "film's_change": {"furthest_move": "O by 2.55 Å", "move_over_0.5_Å": "10 O and 3 Zn", "bonds_broken": "1 Ga–O and 5 Zn–O", "bonds_made": "2 In–O, 2 Ga–O and 5 Zn–O"}, "saddle": {"its_unstable_mode_moves_most": "O", "moving_O's_metals": "In at 2.02 Å (6 O), In at 2.08 Å (5 O)", "atoms_within_3.5_Å_of_the_moving_O_xyz": "O 0.00 0.00 0.00; In 1.15 1.52 0.67; In -1.55 0.97 -0.97; Zn 2.02 -1.14 -1.31; O -2.19 -1.23 -1.22; O 1.69 0.18 2.31; O -0.73 2.78 0.13; In -0.06 -0.71 2.92; O 3.04 0.08 -0.22; O 0.90 -1.14 -2.85; In -2.13 -2.42 0.57; O -1.98 -1.23 2.41; O -0.22 -3.29 0.71; O -1.14 1.12 -3.01; Zn 0.72 0.79 -3.27; Zn -1.05 -1.91 -2.73", "imaginary_wavenumber_cm⁻¹": 110}, "end": {"metals_about_the_emptied_site": "In2Zn2"}, "end_over_the_start_eV": {"r²SCAN": 0.26, "HSE06": 0.35, "DD-PBE0": 0.41, "HISS": 0.63, "HSE06, relaxed": 0.35}, "barrier_eV": {"r²SCAN": 0.58, "HSE06": 0.65, "DD-PBE0": 0.72, "HISS": 0.95, "HSE06, relaxed": 0.65}, "barrier's_range_across_methods": {"eV": 0.37, "percent_of_their_mean": 52}, "zero-point_change_eV": -0.1, "rates": {"100 °C": {"prefactor_THz": 87.0, "log10_of_the_rate_per_second": {"r²SCAN": 6.1, "HSE06": 5.1, "DD-PBE0": 4.2, "HISS": 1.1, "HSE06, relaxed": 5.2}, "range_in_decades": 5.0}, "250 °C": {"prefactor_THz": 56.0, "log10_of_the_rate_per_second": {"r²SCAN": 8.2, "HSE06": 7.5, "DD-PBE0": 6.8, "HISS": 4.6, "HSE06, relaxed": 7.5}, "range_in_decades": 3.6}, "400 °C": {"prefactor_THz": 47.0, "log10_of_the_rate_per_second": {"r²SCAN": 9.3, "HSE06": 8.8, "DD-PBE0": 8.3, "HISS": 6.6, "HSE06, relaxed": 8.8}, "range_in_decades": 2.8}}}, {"hop": "the vacancy moves", "saddles_on_the_way": 5, "film's_change": {"furthest_move": "O by 2.27 Å", "move_over_0.5_Å": "9 O, 4 Zn, 1 In and 1 Ga", "bonds_broken": "2 In–O, 2 Ga–O and 4 Zn–O", "bonds_made": "4 In–O, 2 Ga–O and 4 Zn–O"}, "saddle": {"its_unstable_mode_moves_most": "O", "moving_O's_metals": "Zn at 1.93 Å (4 O), Zn at 2.02 Å (4 O), In at 2.06 Å (4 O)", "atoms_within_3.5_Å_of_the_moving_O_xyz": "O 0.00 0.00 0.00; Zn 0.15 1.92 0.04; Zn -0.45 -0.37 1.93; In 1.25 -0.98 -1.31; Zn -2.41 -0.55 -0.47; O -1.95 -1.44 1.27; O 2.28 1.73 -0.47; O 0.95 0.36 -2.88; O -0.36 1.44 2.68; Ga -0.84 0.91 -2.81; O -1.79 2.51 0.28; O -2.45 0.94 -1.84; O 0.28 -2.63 -2.03; O 0.94 -1.18 3.15", "imaginary_wavenumber_cm⁻¹": 58}, "end": {"metals_about_the_emptied_site": "InGaZn2"}, "end_over_the_start_eV": {"r²SCAN": 0.8, "HSE06": 0.93, "DD-PBE0": 0.99, "HISS": 1.19, "HSE06, relaxed": 0.88}, "barrier_eV": {"r²SCAN": 1.3, "HSE06": 1.4, "DD-PBE0": 1.47, "HISS": 1.68, "HSE06, relaxed": 1.41}, "barrier's_range_across_methods": {"eV": 0.38, "percent_of_their_mean": 26}, "zero-point_change_eV": -0.1, "other_saddles_that_slow_it": [{"over_r²SCAN's_highest_eV": {"r²SCAN": -0.21, "HSE06": -0.17, "DD-PBE0": -0.15, "HISS": -0.03}, "imaginary_wavenumber_cm⁻¹": 115, "zero-point_change_eV": -0.14, "prefactor_THz": {"100 °C": 1300.0, "250 °C": 750.0, "400 °C": 580.0}}], "rates": {"100 °C": {"prefactor_THz": 850.0, "log10_of_the_rate_per_second": {"r²SCAN": -2.6, "HSE06": -4.0, "DD-PBE0": -5.0, "HISS": -7.9, "HSE06, relaxed": -4.1}, "range_in_decades": 5.3}, "250 °C": {"prefactor_THz": 590.0, "log10_of_the_rate_per_second": {"r²SCAN": 2.3, "HSE06": 1.3, "DD-PBE0": 0.6, "HISS": -1.6, "HSE06, relaxed": 1.2}, "range_in_decades": 3.8}, "400 °C": {"prefactor_THz": 510.0, "log10_of_the_rate_per_second": {"r²SCAN": 5.0, "HSE06": 4.2, "DD-PBE0": 3.6, "HISS": 1.9, "HSE06, relaxed": 4.2}, "range_in_decades": 3.0}}, "notes": ["Its rates count the other saddle given too, while the barrier and the prefactor beside them are those of r²SCAN's highest alone. A height over it is from single points at both saddles, as the search left them, with spin tested only at a narrow gap. Relaxed HSE06 takes HSE06's."]}]}, {"charge": "0", "start": {"vacant_O_site_in_the_perfect_film": {"its_metals_(and_how_many_O_each_has)": "In at 2.12 Å (5 O), Zn at 2.15 Å (5 O), In at 2.29 Å (6 O), In at 2.41 Å (6 O)", "Bader_charge_e": -1.3, "electron's_potential_energy_over_the_mean_at_O_eV": 0.44}, "trapped_electrons": {"of_the_highest_filled_level": "In with 4 O has 24% (and gains 0.76 e), In with 5 O has 6% (and gains 0.17 e)", "closest_of_those_metals": "In–In at 3.16 Å, against 3.28 in the perfect film"}}, "search": "11 relaxations at neighbouring places, 16 NEBs and 18 saddles", "ionising": "It can give electrons to the conduction band. In r²SCAN the lowest such way found has its top 0.42 eV over the start. That is only an upper bound, and has no rate, since the band lies well over its true edge at this k-point. That way is lower than any hop that was found at this charge, so in r²SCAN it would probably ionise first.", "hops": [{"hop": "the vacancy moves", "saddles_on_the_way": 3, "film's_change": {"furthest_move": "O by 3.46 Å", "move_over_0.5_Å": "1 O, 2 Zn and 1 In", "bonds_broken": "1 In–O, 1 Ga–O and 2 Zn–O", "bonds_made": "3 In–O and 2 Zn–O"}, "saddle": {"its_unstable_mode_moves_most": "O", "moving_O's_metals": "In at 2.07 Å (5 O), In at 2.10 Å (5 O)", "atoms_within_3.5_Å_of_the_moving_O_xyz": "O 0.00 0.00 0.00; In 0.04 0.48 2.01; In -1.91 -0.85 -0.17; Ga 1.39 -2.11 0.81; O -1.85 -0.56 1.94; O 1.83 1.60 1.44; O 0.75 1.99 -1.96; O -2.07 0.30 -2.08; Zn 2.07 0.38 -2.13; Zn 0.40 -2.71 -1.28; O 0.71 -1.51 2.57; In 1.19 2.85 -0.13; In -1.36 2.36 -1.90; O 3.06 -1.33 0.85", "imaginary_wavenumber_cm⁻¹": 99}, "end": {"trapped_electrons": {"of_the_highest_filled_level": "Zn with 3 O has 10% (and gains 0.51 e), Ga with 3 O has 10% (and gains 0.67 e)", "closest_of_those_metals": "Zn–Ga at 2.45 Å, against 3.07 in the perfect film"}, "metals_about_the_emptied_site": "InGaZn"}, "end_over_the_start_eV": {"r²SCAN": 0.46, "HSE06": 0.55, "DD-PBE0": 0.53, "HISS": 0.48, "HSE06, relaxed": 0.55}, "barrier_eV": {"r²SCAN": 1.23, "HSE06": 1.27, "DD-PBE0": 1.25, "HISS": 1.22, "HSE06, relaxed": 1.27}, "barrier's_range_across_methods": {"eV": 0.05, "percent_of_their_mean": 4}, "zero-point_change_eV": 0.01, "other_saddles_that_slow_it": [{"over_r²SCAN's_highest_eV": {"r²SCAN": -0.05, "HSE06": 0.07, "DD-PBE0": 0.15, "HISS": 0.3}, "imaginary_wavenumber_cm⁻¹": 117, "zero-point_change_eV": -0.03, "prefactor_THz": {"100 °C": 2.9, "250 °C": 2.5, "400 °C": 2.3}}], "rates": {"100 °C": {"prefactor_THz": 0.53, "log10_of_the_rate_per_second": {"HSE06": -5.8, "DD-PBE0": -6.4, "HISS": -8.2, "HSE06, relaxed": -5.8}, "range_in_decades": 2.4}, "250 °C": {"prefactor_THz": 0.54, "log10_of_the_rate_per_second": {"HSE06": -0.8, "DD-PBE0": -1.1, "HISS": -2.3, "HSE06, relaxed": -0.8}, "range_in_decades": 1.6}, "400 °C": {"prefactor_THz": 0.54, "log10_of_the_rate_per_second": {"HSE06": 2.0, "DD-PBE0": 1.8, "HISS": 0.9, "HSE06, relaxed": 2.0}, "range_in_decades": 1.1}}, "notes": ["Its rates count the other saddle given too, while the barrier and the prefactor beside them are those of r²SCAN's highest alone. A height over it is from single points at both saddles, as the search left them, with spin tested only at a narrow gap. Relaxed HSE06 takes HSE06's."]}, {"hop": "the vacancy moves", "saddles_on_the_way": 1, "film's_change": {"furthest_move": "O by 3.16 Å", "move_over_0.5_Å": "3 O", "bonds_broken": "1 In–O, 2 Ga–O and 2 Zn–O", "bonds_made": "3 In–O and 2 Zn–O"}, "saddle": {"its_unstable_mode_moves_most": "O", "moving_O's_metals": "Zn at 1.82 Å (3 O), In at 2.16 Å (6 O), In at 2.22 Å (5 O)", "atoms_within_3.5_Å_of_the_moving_O_xyz": "O 0.00 0.00 0.00; Zn -1.22 0.78 1.11; In 0.65 1.05 -1.77; In 0.34 -2.17 -0.27; O -0.02 -1.20 -2.21; Ga -1.79 -0.51 -1.76; O 0.23 -1.90 1.83; O -1.50 1.33 -1.90; In 1.95 -0.52 2.07; O -0.49 2.37 2.09; O 1.41 2.86 -0.61; O 2.77 0.44 -1.70; O -3.35 -0.43 -0.62", "imaginary_wavenumber_cm⁻¹": 151}, "end": {"trapped_electrons": {"of_the_highest_filled_level": "Ga with 3 O has 23% (and gains 0.85 e), In with 4 O has 8% (and gains 0.24 e)", "closest_of_those_metals": "Ga–In at 2.73 Å, against 3.03 in the perfect film"}, "metals_about_the_emptied_site": "InGaZn2"}, "end_over_the_start_eV": {"r²SCAN": 0.45, "HSE06": 0.54, "DD-PBE0": 0.54, "HISS": 0.51, "HSE06, relaxed": 0.54}, "barrier_eV": {"r²SCAN": 1.37, "HSE06": 1.53, "DD-PBE0": 1.61, "HISS": 1.7, "HSE06, relaxed": 1.53}, "barrier's_range_across_methods": {"eV": 0.33, "percent_of_their_mean": 21}, "zero-point_change_eV": -0.05, "rates": {"100 °C": {"prefactor_THz": 460.0, "log10_of_the_rate_per_second": {"HSE06": -6.1, "DD-PBE0": -7.0, "HISS": -8.3, "HSE06, relaxed": -6.0}, "range_in_decades": 2.3}, "250 °C": {"prefactor_THz": 430.0, "log10_of_the_rate_per_second": {"HSE06": -0.1, "DD-PBE0": -0.8, "HISS": -1.7, "HSE06, relaxed": -0.1}, "range_in_decades": 1.6}, "400 °C": {"prefactor_THz": 430.0, "log10_of_the_rate_per_second": {"HSE06": 3.1, "DD-PBE0": 2.6, "HISS": 1.9, "HSE06, relaxed": 3.2}, "range_in_decades": 1.3}}, "notes": ["At the saddle, in r²SCAN, the highest filled level lies over the conduction edge or within 0.3 eV of it, so in a larger cell the band may take its electrons."]}, {"hop": "the vacancy moves", "saddles_on_the_way": 2, "film's_change": {"furthest_move": "O by 2.59 Å", "move_over_0.5_Å": "1 O and 1 Zn", "bonds_broken": "3 Zn–O", "bonds_made": "2 In–O and 1 Zn–O"}, "saddle": {"its_unstable_mode_moves_most": "O", "moving_O's_metals": "In at 2.11 Å (5 O), Zn at 2.15 Å (4 O), In at 2.18 Å (5 O)", "atoms_within_3.5_Å_of_the_moving_O_xyz": "O 0.00 0.00 0.00; In 2.08 0.11 -0.35; Zn -0.84 1.92 0.47; In -0.45 -0.52 -2.07; Zn -2.51 -0.64 0.40; O -1.86 0.73 1.72; O 1.68 -0.88 -2.16; In 0.88 -2.11 1.89; O -2.56 -0.25 -1.71; O 2.67 -1.34 1.11; O 2.80 1.62 1.22", "imaginary_wavenumber_cm⁻¹": 139}, "end": {"trapped_electrons": {"of_the_highest_filled_level": "Zn with 3 O has 16% (and gains 0.48 e), Zn with 3 O has 14% (and gains 0.36 e), In with 5 O has 10% (and gains 0.37 e)", "closest_of_those_metals": "Zn–Zn at 2.64 Å, against 3.02 in the perfect film"}, "metals_about_the_emptied_site": "In2Zn2"}, "end_over_the_start_eV": {"r²SCAN": 0.75, "HSE06": 0.79, "DD-PBE0": 0.77, "HISS": 0.73, "HSE06, relaxed": 0.79}, "barrier_eV": {"r²SCAN": 1.4, "HSE06": 1.59, "DD-PBE0": 1.68, "HISS": 1.78, "HSE06, relaxed": 1.61}, "barrier's_range_across_methods": {"eV": 0.38, "percent_of_their_mean": 24}, "zero-point_change_eV": -0.04, "rates": {"100 °C": {"prefactor_THz": 150.0, "log10_of_the_rate_per_second": {"DD-PBE0": -8.4, "HISS": -9.9}, "range_in_decades": 1.5}, "250 °C": {"prefactor_THz": 150.0, "log10_of_the_rate_per_second": {"DD-PBE0": -2.0, "HISS": -3.0}, "range_in_decades": 1.0}, "400 °C": {"prefactor_THz": 140.0, "log10_of_the_rate_per_second": {"DD-PBE0": 1.6, "HISS": 0.8}, "range_in_decades": 0.8}}, "notes": ["At the saddle, in r²SCAN, HSE06 and relaxed HSE06, the highest filled level lies over the conduction edge or within 0.3 eV of it, so in a larger cell the band may take its electrons."]}], "notes": ["At the start, in r²SCAN, the highest filled level lies over the conduction edge or within 0.3 eV of it, so in a larger cell the band may take its electrons."]}], "note_on_the_runs": "A run of rough relaxations has up to four, with the time of all and the steps of the longest.", "run_times": ["rough r²SCAN relaxations of a search, in our DFT code, 6 runs (153 atoms): 170 to 518 s each on 8 vCPUs (AMD EPYC).", "rough r²SCAN bands, with their saddles and descents, in our DFT code, 43 runs (153 atoms): 126 to 1,151 s each on 8 vCPUs (AMD EPYC).", "r²SCAN saddle search and single point, in our DFT code, 9 runs (153 atoms): 167 to 733 s each on 8 vCPUs (AMD EPYC, Intel Xeon).", "single points in HSE06, DD-PBE0, HISS, with the search for lower states, in our DFT code, 6 runs (153 atoms): 34 to 60 s each on one H200.", "HSE06 saddle search and single point, in our DFT code, 3 runs (153 atoms): 26 to 31 s each on one H200.", "r²SCAN relaxation and single point, in our DFT code, 6 runs (153 atoms): 136 to 227 s each on 8 vCPUs (AMD EPYC).", "HSE06 relaxation and single point, in our DFT code, 3 runs (153 atoms): 19 to 28 s each on one H200.", "the whole cell's rough r²SCAN force constants, by finite differences, in our DFT code, 5 runs (153 atoms): 128 to 203 s each on one H200.", "single points in HSE06, DD-PBE0, HISS, with the search for lower states, in our DFT code, 6 runs (153 atoms): 36 to 116 s each on one H100.", "HSE06 saddle search and single point, in our DFT code, 3 runs (153 atoms): 24 to 31 s each on one H100.", "HSE06 relaxation and single point, in our DFT code, 3 runs (153 atoms): 23 to 33 s each on one H100.", "the whole cell's rough r²SCAN force constants, by finite differences, in our DFT code, 6 runs (153 atoms): 135 to 179 s each on one H100.", "single points in r²SCAN, HSE06, DD-PBE0, HISS, with the search for lower states, in our DFT code, 7 runs (153 atoms): 37 to 104 s each on one H100."]}